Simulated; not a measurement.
{"property": "segregation of a dopant, solute or vacancy to a planar fault", "host": "Ag", "host_structure": "fcc", "fault": "top of the slip by 1/6[1 1 -2] on (1 1 1)", "guest": "S on a site of Ag", "series": ["Guests on sites of Ag at the top of the slip by 1/6[1 1 -2] on (1 1 1) in fcc Ag"], "definition": "A segregation energy is that of the cell with the guest at a site, less that with it at the reference, 10.7 Å from the fault's middle. A negative one means that the fault binds the guest. The crystal has slipped by 0.52 of the vector, where its energy is highest, so a negative one lowers the barrier to slip.", "method": "r²SCAN, with plane waves and PAW, in a fixed periodic cell of 108 sites, in which the faults lie 21 Å apart and the guest 10.1 Å from its images. The learned potential PET-MAD, which knows no charge, relaxed 15 starts, with the guest or its neighbours pushed off each site. r²SCAN relaxed every atom, from each ideal site, keeping each start's symmetry, with each atomic plane's centre held sideways. The plane waves faded out smoothly about a cutoff of 420 eV, with Gaussian smearing of 0.2 eV, and energies are taken to zero width. It was relaxed on 4×4×1 k-points, and its energy is on 6×6×2. The DFT code's search for lower electronic states ran on each final structure, on the coarser mesh, and included magnetic ones. PBEsol and RPBE repeated the main sites as single points on r²SCAN's structures, at 330 and 330 eV. The structures were scaled by 0.988 for PBEsol and 1.026 for RPBE, which brings the pure host to that functional's own volume. There is no spin–orbit coupling, and no vibration or temperature. Neighbours are listed out to 3.54 Å, or to 1.22 times the nearest one's distance if that is more.", "known_errors": "These segregation energies haven't been checked against measurements. Wider or longer cells, or denser k-meshes, moved the energies of ten substitutional solutes in nonmagnetic elemental metals by 0.005 eV (5%) on average, and at most by 0.02. Larger cells weren't tried in compounds. A search with three times the starts and no symmetry changed one of 13 cases drawn at random, none of them an interstitial, by over 0.01 eV. That was Ni in TiN, by 0.06, which can leave its site in several directions. A metal's expansion is an estimate, corrected by the finer mesh's stress and a guessed stiffness, and can differ by 0.05 Å from its relaxed structure's.", "segregation_energy_on_the_site_nearest_the_fault's_middle_eV": {"r2SCAN": -0.082, "PBEsol": -0.099, "RPBE": -0.067}, "agreement": "The methods agree on the sign. They span 0.032, or 39% of their mean size.", "sites": [{"height_ang": -1.22, "segregation_energy_eV": {"r2SCAN": -0.082, "PBEsol": -0.099, "RPBE": -0.067}, "r2SCAN": {"without_the_guest": {"neighbours_ang": "2 Ag at 2.839, 9 Ag at 2.904, 1 Ag at 3.479, 1 Ag at 3.527", "bader_charge_e": 0.0}, "neighbours_ang": "2 Ag at 2.805, 2 Ag at 2.845, 1 Ag at 2.876, 2 Ag at 2.924, 2 Ag at 2.954, 2 Ag at 2.991, 1 Ag at 3.474", "move_off_the_site_ang": 0.09, "bader_charge_e": -0.69, "segregation_on_the_coarser_mesh_eV": -0.085}}, {"height_ang": -3.59, "segregation_energy_eV": {"r2SCAN": -0.008, "PBEsol": -0.018, "RPBE": -0.003}, "r2SCAN": {"without_the_guest": {"neighbours_ang": "12 Ag at 2.903", "bader_charge_e": 0.0}, "neighbours_ang": "6 Ag at 2.917, 6 Ag at 2.921", "move_off_the_site_ang": 0.0, "bader_charge_e": -0.68, "segregation_on_the_coarser_mesh_eV": 0.0}}, {"height_ang": -5.96, "segregation_energy_eV": {"r2SCAN": 0.002}, "r2SCAN": {"without_the_guest": {"neighbours_ang": "12 Ag at 2.903", "bader_charge_e": 0.0}, "neighbours_ang": "11 Ag at 2.919, 1 Ag at 2.922", "move_off_the_site_ang": 0.0, "bader_charge_e": -0.68, "segregation_on_the_coarser_mesh_eV": 0.002}}, {"height_ang": -8.33, "segregation_energy_eV": {"r2SCAN": 0.0}, "r2SCAN": {"without_the_guest": {"neighbours_ang": "12 Ag at 2.903", "bader_charge_e": 0.0}, "neighbours_ang": "11 Ag at 2.919, 1 Ag at 2.921", "move_off_the_site_ang": 0.0, "bader_charge_e": -0.68, "segregation_on_the_coarser_mesh_eV": 0.002}}, {"height_ang": -10.7, "role": "the reference", "stands_at_eV": 0.0, "r2SCAN": {"without_the_guest": {"neighbours_ang": "12 Ag at 2.903", "bader_charge_e": 0.0}, "neighbours_ang": "12 Ag at 2.919", "move_off_the_site_ang": 0.0, "bader_charge_e": -0.68}}], "change_in_the_fault's_energy_for_each_percent_of_those_sites_mJ_per_m2": {"about": "It's an estimate for dilute guests spread at random, with no segregation. One part sums the energies on the 6 atomic planes of Ag nearest the fault, and is uncertain by about 0.7, from the reference alone. The other is from the fault's own stress, as each per cent changes the lattice by +0.03%, taken as alike along all axes.", "r2SCAN": -3.7, "its_parts": {"from_the_sites": -3.9, "from_the_lattice": 0.2}}, "relaxation_volume_at_the_reference_from_the_cell's_pressure_r2SCAN_ang3": 1.6, "clean_fault_r2SCAN": {"energy_mJ_per_m2": 103, "expansion_along_the_normal_ang": 0.07, "volume_for_each_site_ang3": 17.36}, "perfect_crystal_r2SCAN": {"space_group": "Fm-3m (225)", "unstrained_cell_to_which_the_indices_refer": {"a_ang": 4.105, "b_ang": 4.105, "c_ang": 4.105, "alpha": 90.0, "beta": 90.0, "gamma": 90.0}, "bulk_modulus_at_fixed_shape_and_sites_GPa": 103}, "structures_r2SCAN": {"about": "The atoms are those nearest the guest, in Å from it, with z along the fault's normal.", "cell_ang": [[8.708, -5.028, 0.0], [0.0, 10.055, 0.0], [0.755, 0.436, 21.407]], "at_a_height_of_-1.22_ang": ["S 0.000 0.000 0.000", "Ag 0.826 -1.184 2.405", "Ag -0.613 1.307 2.405", "Ag -1.389 -2.483 -0.005", "Ag -2.845 0.039 -0.005", "Ag -1.380 -0.797 -2.394", "Ag 1.546 -2.482 -0.026", "Ag -1.376 2.580 -0.026", "Ag 1.533 -0.794 -2.397", "Ag 0.079 1.724 -2.397", "Ag 1.537 2.566 -0.008", "Ag 2.991 0.047 -0.008", "Ag -2.115 -1.221 2.472", "Ag 2.321 1.340 2.455", "Ag 0.073 -3.320 -2.396", "Ag -2.839 1.723 -2.396", "Ag 2.985 1.723 -2.388", "Ag -0.628 -3.714 2.432", "Ag -3.530 1.313 2.432", "Ag 3.731 -1.197 2.429", "Ag 0.829 3.830 2.429", "Ag -0.625 -0.361 4.787", "Ag -4.282 -2.472 -0.006", "Ag -4.276 -0.791 -2.388", "Ag -2.823 -3.307 -2.388", "Ag 2.269 -3.699 2.427", "Ag -2.069 3.814 2.427", "Ag 0.086 -4.978 -0.014", "Ag -4.268 2.564 -0.014", "Ag 0.074 -1.633 -4.754"], "at_the_reference": ["S 0.000 0.000 0.000", "Ag 1.458 2.527 0.001", "Ag 2.917 -0.001 0.001", "Ag -1.458 -2.527 -0.001", "Ag -2.917 0.001 -0.001", "Ag 1.459 -2.527 0.000", "Ag -1.459 2.527 0.000", "Ag 0.000 -1.683 2.386", "Ag 1.457 -0.842 -2.386", "Ag -1.457 0.842 2.386", "Ag 0.000 1.683 -2.386", "Ag 1.457 0.841 2.387", "Ag -1.457 -0.841 -2.387", "Ag 2.913 1.682 -2.381", "Ag -2.913 -1.682 2.381", "Ag 0.000 -3.364 -2.383", "Ag 2.913 -1.682 2.383", "Ag -2.913 1.682 -2.383", "Ag 0.000 3.364 2.383", "Ag 2.894 3.349 2.374", "Ag -4.348 -0.832 -2.374", "Ag 4.348 0.832 2.374", "Ag -2.894 -3.349 -2.374", "Ag 1.454 -4.183 2.373", "Ag 2.895 -3.351 -2.373", "Ag -2.895 3.351 2.373", "Ag -1.454 4.183 -2.373", "Ag 4.354 2.514 0.000", "Ag 0.000 5.028 0.000", "Ag -4.354 2.514 0.000"]}, "run_times": ["r²SCAN relaxation of the perfect crystal, in the DFT code (1 atoms): 11 s on 8 vCPUs (AMD EPYC).", "r²SCAN single points of the perfect crystal, in the DFT code (9 atoms): 43 s on 8 vCPUs (AMD EPYC).", "r²SCAN relaxations and single points along a slip, in the DFT code, 2 runs (9 atoms): 97 to 761 s each on 16 vCPUs (AMD EPYC).", "a search of a guest's sites and forms on the learned potential PET-MAD (108 atoms): 48 s on 16 vCPUs (AMD EPYC).", "r²SCAN runs of the wide cell without a guest, in the DFT code, 2 runs (108 atoms): 79 to 490 s each on 16 vCPUs (AMD EPYC, Intel Xeon 6975P-C).", "r²SCAN relaxation and single point of a guest at one site, in the DFT code, 5 runs (108 atoms): 1,103 to 1,656 s each on 16 vCPUs (AMD EPYC, AMD EPYC 9755, Intel Xeon).", "PBEsol search for the perfect crystal's volume, in the DFT code (1 atoms): 5 s on 8 vCPUs (AMD EPYC).", "PBEsol single points on r²SCAN's structures, in the DFT code, 3 runs (108 atoms): 301 to 791 s each on 16 vCPUs (AMD EPYC, Intel Xeon).", "RPBE search for the perfect crystal's volume, in the DFT code (1 atoms): 6 s on 8 vCPUs (AMD EPYC).", "RPBE single points on r²SCAN's structures, in the DFT code, 3 runs (108 atoms): 393 to 1,458 s each on 16 vCPUs (AMD EPYC 9755, Intel Xeon)."]}